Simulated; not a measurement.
{"series": "Guests between the atoms in Zn2SnO4 (P4_122)", "what_changes": "the guest", "about": "These values are gathered from the members' own records, and the series may have further members that aren't given here. A pair of members is compared in the methods that have both. The methods disagree on it if two put it in opposite orders, each by more than any stated margin, and it's otherwise too close to tell if one is within that margin. Signs are counted likewise. A percentage is null where the mean size is within the margin. Agreement between methods doesn't show that they're right.", "quantities": [{"quantity": "the donor level, at which it stops being positive, in eV below the conduction-band bottom", "methods_and_checks": ["Each member is one guest atom in a supercell at one k-point, corrected for the cell's size, and usually by a larger cell in r²SCAN, which in narrow gaps has four. With VASP its structures were searched for in PBEsol and relaxed in r²SCAN, with rVV10 where that is named. The hybrids HSE06 and DD-RSH-CAM, in our DFT code, start mainly from those and from each other's, and r²SCAN's levels are set against HSE06's band edges, so the three aren't independent. Spin–orbit coupling is left out. Where an element has several sites, members may be on different ones. A value that isn't settled is left out, and the members' own records have further doubts. On 104 measured levels r²SCAN was 14% of the gap off on average, which passed our mark. It missed on 3d metals on a site and in Ge. On 105 measured levels HSE06 was 13% of the gap off on average, which passed our mark. It missed on 3d metals on a site, on interstitials and in Ge. On 98 measured levels DD-RSH-CAM was 16% of the gap off on average, which passed our mark. It missed on 3d metals on a site, on interstitials, in Ge, on single acceptors, on interstitial hydrogen and on 3d metals. The tests of the method as it's run here weren't blind: the calculation, and our rules for which values count, were refined after results on those cases had been seen, though nothing was fitted to them. In earlier blind tests against measurement, all three passed our mark on hydrogen and missed it on single donors, and r²SCAN passed it on 3d metals and missed it on single acceptors. A level in the gap is never negative, so the tally of signs says nothing here."], "members": [{"member": "H", "note": "A hydrogen-like model gives it in each method.", "r²SCAN": 0.03, "HSE06": 0.03, "DD-RSH-CAM": 0.03}, {"member": "B", "note": "None is counted, though there may be one, in r²SCAN. It isn't settled in HSE06 and DD-RSH-CAM."}, {"member": "C", "note": "It is (+2/0) in HSE06 and DD-RSH-CAM.", "r²SCAN": 0.35, "HSE06": 0.26, "DD-RSH-CAM": 0.54}, {"member": "N", "r²SCAN": 1.05, "HSE06": 1.05, "DD-RSH-CAM": 1.37}, {"member": "F", "note": "It is (+1/−1) in each method. At a charge of +2 and +1 it has taken one O's site in r²SCAN, so the atom without a site is the host's.", "r²SCAN": 1.64, "HSE06": 1.52, "DD-RSH-CAM": 1.88}, {"member": "Na", "note": "A hydrogen-like model gives it in each method.", "r²SCAN": 0.03, "HSE06": 0.03, "DD-RSH-CAM": 0.03}, {"member": "Mg", "note": "A hydrogen-like model gives it in each method. It was also given starting structures that our other runs suggested, which other members may have lacked. At a charge of +2 it has taken one Zn's site in r²SCAN, so the atom without a site is the host's.", "r²SCAN": 0.03, "HSE06": 0.03, "DD-RSH-CAM": 0.03}, {"member": "Al", "note": "None is counted, though there may be one, in r²SCAN. It isn't settled in HSE06 and DD-RSH-CAM. At a charge of +3 it has taken one Zn's site in r²SCAN, so the atom without a site is the host's."}, {"member": "Si", "note": "None is counted, though there may be one, in r²SCAN. It isn't settled in HSE06 and DD-RSH-CAM. At a charge of +4 it has taken one Zn's site in r²SCAN, so the atom without a site is the host's."}, {"member": "P", "note": "A hydrogen-like model gives it in r²SCAN. It isn't settled in HSE06 and DD-RSH-CAM.", "r²SCAN": 0.03}, {"member": "Cl", "note": "It is (+1/−1) in each method.", "r²SCAN": 0.55, "HSE06": 0.51, "DD-RSH-CAM": 0.83}, {"member": "Ar", "note": "It is (+2/0) in each method. At a charge of +3 and +2 it has taken one O's site in r²SCAN, so the atom without a site is the host's. Its charges are probably the host's.", "r²SCAN": 1.69, "HSE06": 1.62}, {"member": "K", "note": "A hydrogen-like model gives it in each method.", "r²SCAN": 0.03, "HSE06": 0.03, "DD-RSH-CAM": 0.03}, {"member": "Ti", "note": "None is counted, though there may be one, in r²SCAN. It isn't settled in HSE06 and DD-RSH-CAM. At a charge of +4 and +3 it has taken one Zn's site in r²SCAN, so the atom without a site is the host's."}, {"member": "Mn", "note": "None is counted, though there may be one, in r²SCAN. It isn't settled in HSE06 and DD-RSH-CAM. At a charge of +4 and +3 it has taken one Zn's site in r²SCAN, so the atom without a site is the host's."}, {"member": "Fe", "note": "None is counted, though there may be one, in r²SCAN. It isn't settled in HSE06 and DD-RSH-CAM. At a charge of +4 and +3 it has taken one Zn's site in r²SCAN, so the atom without a site is the host's."}, {"member": "Cu", "note": "A hydrogen-like model gives it in each method.", "r²SCAN": 0.03, "HSE06": 0.03, "DD-RSH-CAM": 0.03}, {"member": "As", "note": "A hydrogen-like model gives it in each method. At a charge of +5 it has taken one Zn's site in r²SCAN, so the atom without a site is the host's.", "r²SCAN": 0.03, "HSE06": 0.03, "DD-RSH-CAM": 0.03}, {"member": "Mo", "note": "None is counted, though there may be one, in r²SCAN. It isn't settled in HSE06 and DD-RSH-CAM. At a charge of +6, +5, +4 and +3 it has taken one Zn's site in r²SCAN, so the atom without a site is the host's."}, {"member": "Ru", "note": "None is counted, though there may be one, in r²SCAN. It isn't settled in HSE06 and DD-RSH-CAM. It has no larger supercell. At a charge of +5, +4, +3 and +2 it has taken one Zn's site in r²SCAN, so the atom without a site is the host's."}, {"member": "Pd", "note": "It was also given starting structures that our other runs suggested, which other members may have lacked. At a charge of +4 and +3 it has taken one Zn's site in r²SCAN, so the atom without a site is the host's.", "r²SCAN": 0.81, "HSE06": 0.75, "DD-RSH-CAM": 0.94}, {"member": "Ag", "note": "A hydrogen-like model gives it in each method. At a charge of +4 and +3 it has taken one Zn's site in r²SCAN, so the atom without a site is the host's.", "r²SCAN": 0.03, "HSE06": 0.03, "DD-RSH-CAM": 0.03}, {"member": "Au", "note": "None is counted, though there may be one, in r²SCAN. It isn't settled in HSE06 and DD-RSH-CAM. At a charge of +5, +4 and +3 it has taken one Zn's site in r²SCAN, so the atom without a site is the host's."}]}, {"quantity": "the acceptor level, at which it turns negative, in eV above the valence-band top", "methods_and_checks": ["Each member is one guest atom in a supercell at one k-point, corrected for the cell's size, and usually by a larger cell in r²SCAN, which in narrow gaps has four. With VASP its structures were searched for in PBEsol and relaxed in r²SCAN, with rVV10 where that is named. The hybrids HSE06 and DD-RSH-CAM, in our DFT code, start mainly from those and from each other's, and r²SCAN's levels are set against HSE06's band edges, so the three aren't independent. Spin–orbit coupling is left out. Where an element has several sites, members may be on different ones. A value that isn't settled is left out, and the members' own records have further doubts. On 104 measured levels r²SCAN was 14% of the gap off on average, which passed our mark. It missed on 3d metals on a site and in Ge. On 105 measured levels HSE06 was 13% of the gap off on average, which passed our mark. It missed on 3d metals on a site, on interstitials and in Ge. On 98 measured levels DD-RSH-CAM was 16% of the gap off on average, which passed our mark. It missed on 3d metals on a site, on interstitials, in Ge, on single acceptors, on interstitial hydrogen and on 3d metals. The tests of the method as it's run here weren't blind: the calculation, and our rules for which values count, were refined after results on those cases had been seen, though nothing was fitted to them. In earlier blind tests against measurement, all three passed our mark on hydrogen and missed it on single donors, and r²SCAN passed it on 3d metals and missed it on single acceptors. A level in the gap is never negative, so the tally of signs says nothing here."], "members": [{"member": "H", "note": "None was found in each method."}, {"member": "B", "note": "None is counted, though there may be one, in r²SCAN. It isn't settled in HSE06 and DD-RSH-CAM."}, {"member": "C", "note": "None is counted, though there may be one, in each method."}, {"member": "N", "note": "None is counted, though there may be one, in HSE06.", "r²SCAN": 3.22, "DD-RSH-CAM": 4.67}, {"member": "F", "note": "It is (+1/−1) in each method. At a charge of +2 and +1 it has taken one O's site in r²SCAN, so the atom without a site is the host's.", "r²SCAN": 1.63, "HSE06": 1.79, "DD-RSH-CAM": 2.9}, {"member": "Na", "note": "None was found in each method."}, {"member": "Mg", "note": "None is counted, though there may be one, in each method. It was also given starting structures that our other runs suggested, which other members may have lacked. At a charge of +2 it has taken one Zn's site in r²SCAN, so the atom without a site is the host's."}, {"member": "Al", "note": "None is counted, though there may be one, in r²SCAN. It isn't settled in HSE06 and DD-RSH-CAM. At a charge of +3 it has taken one Zn's site in r²SCAN, so the atom without a site is the host's."}, {"member": "Si", "note": "None is counted, though there may be one, in r²SCAN. It isn't settled in HSE06 and DD-RSH-CAM. At a charge of +4 it has taken one Zn's site in r²SCAN, so the atom without a site is the host's."}, {"member": "P", "note": "None is counted, though there may be one, in r²SCAN. It isn't settled in HSE06 and DD-RSH-CAM."}, {"member": "Cl", "note": "It is (+1/−1) in each method.", "r²SCAN": 2.72, "HSE06": 2.8, "DD-RSH-CAM": 3.94}, {"member": "Ar", "note": "None is counted, though there may be one, in each method. At a charge of +3 and +2 it has taken one O's site in r²SCAN, so the atom without a site is the host's. Its charges are probably the host's."}, {"member": "K", "note": "None was found in each method."}, {"member": "Ti", "note": "None is counted, though there may be one, in r²SCAN. It isn't settled in HSE06 and DD-RSH-CAM. At a charge of +4 and +3 it has taken one Zn's site in r²SCAN, so the atom without a site is the host's."}, {"member": "Mn", "note": "None is counted, though there may be one, in r²SCAN. It isn't settled in HSE06 and DD-RSH-CAM. At a charge of +4 and +3 it has taken one Zn's site in r²SCAN, so the atom without a site is the host's."}, {"member": "Fe", "note": "None is counted, though there may be one, in r²SCAN. It isn't settled in HSE06 and DD-RSH-CAM. At a charge of +4 and +3 it has taken one Zn's site in r²SCAN, so the atom without a site is the host's."}, {"member": "Co", "note": "None is counted, though there may be one, in r²SCAN. It isn't settled in HSE06 and DD-RSH-CAM. It has no larger supercell. At a charge of +4, +3 and +2 it has taken one Zn's site in r²SCAN, so the atom without a site is the host's."}, {"member": "Cu", "note": "None was found in each method."}, {"member": "As", "note": "None was found in each method. At a charge of +5 it has taken one Zn's site in r²SCAN, so the atom without a site is the host's."}, {"member": "Mo", "note": "None is counted, though there may be one, in r²SCAN. It isn't settled in HSE06 and DD-RSH-CAM. At a charge of +6, +5, +4 and +3 it has taken one Zn's site in r²SCAN, so the atom without a site is the host's."}, {"member": "Ru", "note": "None is counted, though there may be one, in r²SCAN. It isn't settled in HSE06 and DD-RSH-CAM. It has no larger supercell. At a charge of +5, +4, +3 and +2 it has taken one Zn's site in r²SCAN, so the atom without a site is the host's."}, {"member": "Pd", "note": "None is counted, though there may be one, in each method. It was also given starting structures that our other runs suggested, which other members may have lacked. At a charge of +4 and +3 it has taken one Zn's site in r²SCAN, so the atom without a site is the host's."}, {"member": "Ag", "note": "None was found in each method. At a charge of +4 and +3 it has taken one Zn's site in r²SCAN, so the atom without a site is the host's."}, {"member": "Au", "note": "None is counted, though there may be one, in r²SCAN. It isn't settled in HSE06 and DD-RSH-CAM. At a charge of +5, +4 and +3 it has taken one Zn's site in r²SCAN, so the atom without a site is the host's."}], "agreement": {"margin": 0.05, "all methods": {"on_each_member's_sign": {"agree": 3, "disagree": 0}, "on_each_pair's_order": {"agree": 3, "disagree": 0}}, "DD-RSH-CAM against r²SCAN": {"on_each_member's_sign": {"agree": 3, "disagree": 0}, "on_each_pair's_order": {"agree": 3, "disagree": 0}, "mean_difference": 1.31, "mean_absolute_difference_as_percent_of_the_mean_size": 52.0, "mean_absolute_difference_in_changes_between_members_as_percent_of_their_mean_size": 14.5}, "HSE06 against r²SCAN": {"on_each_member's_sign": {"agree": 2, "disagree": 0}, "on_each_pair's_order": {"agree": 1, "disagree": 0}, "mean_difference": 0.12, "mean_absolute_difference_as_percent_of_the_mean_size": 5.5, "mean_absolute_difference_in_changes_between_members_as_percent_of_their_mean_size": 7.3}}}, {"quantity": "formation energy from the elements at 0 K, with the Fermi level in mid-gap, in eV", "methods_and_checks": ["The guest comes from its element at 0 K, and any atom that it replaces returns to its own, so no compound limits their chemical potentials. The Fermi level is in the middle of HSE06's gap, and each method has its own lowest charge there. The elements have r²SCAN's structures and magnetic orders in each method, but for weak moments and moves worth under 0.05 eV, and any change that r²SCAN found in a larger supercell is added in each. Unless it's noted otherwise, the r²SCAN and rev-vdW-DF2 values are VASP's, shifted by our DFT code's difference from it on single points in r²SCAN. The HSE06 value comes from the same code and supercells as its levels, with no dispersion forces. The rev-vdW-DF2 value comes from single points in VASP on r²SCAN's structures and spins, at each charge within 0.5 eV of the lowest in r²SCAN. HSE06's and rev-vdW-DF2's formation energies haven't been checked against measurements."], "members": [{"member": "H", "r²SCAN": -0.81, "HSE06": -0.87, "rev-vdW-DF2": -0.74}, {"member": "B", "note": "The shift of VASP's values is 0.24 eV downwards.", "r²SCAN": -2.6, "HSE06": -2.63, "rev-vdW-DF2": -2.49}, {"member": "C", "note": "The shift of VASP's values is 0.47 eV downwards.", "r²SCAN": 1.57, "HSE06": 1.34, "rev-vdW-DF2": 1.44}, {"member": "N", "r²SCAN": 3.76, "HSE06": 4.0, "rev-vdW-DF2": 3.8}, {"member": "F", "note": "The charge in mid-gap is −1 in r²SCAN, +1 in HSE06, +1 in rev-vdW-DF2. At a charge of +2 and +1 it has taken one O's site in r²SCAN, so the atom without a site is the host's.", "r²SCAN": 0.29, "HSE06": 0.34, "rev-vdW-DF2": 0.43}, {"member": "Na", "r²SCAN": -0.92, "HSE06": -0.63, "rev-vdW-DF2": -0.6}, {"member": "Mg", "note": "It was also given starting structures that our other runs suggested, which other members may have lacked. At a charge of +2 it has taken one Zn's site in r²SCAN, so the atom without a site is the host's.", "r²SCAN": -3.56, "HSE06": -3.26, "rev-vdW-DF2": -3.32}, {"member": "Al", "note": "At a charge of +3 it has taken one Zn's site in r²SCAN, so the atom without a site is the host's.", "r²SCAN": -4.99, "HSE06": -4.79, "rev-vdW-DF2": -4.77}, {"member": "Si", "note": "The shift of VASP's values is 0.24 eV downwards. At a charge of +4 it has taken one Zn's site in r²SCAN, so the atom without a site is the host's.", "r²SCAN": -3.76, "HSE06": -3.71, "rev-vdW-DF2": -3.68}, {"member": "P", "note": "The shift of VASP's values is 0.34 eV downwards.", "r²SCAN": -0.87, "rev-vdW-DF2": -0.47}, {"member": "Cl", "r²SCAN": 2.97, "HSE06": 3.23, "rev-vdW-DF2": 2.89}, {"member": "Ar", "note": "The charge in mid-gap is 0 in r²SCAN, +2 in HSE06, 0 in rev-vdW-DF2. At a charge of +3 and +2 it has taken one O's site in r²SCAN, so the atom without a site is the host's. Its charges are probably the host's.", "r²SCAN": 5.8, "HSE06": 6.01, "rev-vdW-DF2": 5.71}, {"member": "K", "r²SCAN": 0.93, "HSE06": 1.32, "rev-vdW-DF2": 1.05}, {"member": "Ti", "note": "The shift of VASP's values is 0.36 eV downwards. At a charge of +4 and +3 it has taken one Zn's site in r²SCAN, so the atom without a site is the host's.", "r²SCAN": -5.25, "rev-vdW-DF2": -4.86}, {"member": "Mn", "note": "The charge in mid-gap is +3 in r²SCAN, +4 in rev-vdW-DF2. The shift of VASP's values is 0.24 eV downwards. At a charge of +4 and +3 it has taken one Zn's site in r²SCAN, so the atom without a site is the host's.", "r²SCAN": -2.09, "rev-vdW-DF2": -1.33}, {"member": "Fe", "note": "The shift of VASP's values is 0.27 eV downwards. At a charge of +4 and +3 it has taken one Zn's site in r²SCAN, so the atom without a site is the host's.", "r²SCAN": -0.81, "rev-vdW-DF2": 0.06}, {"member": "Co", "note": "The shift of VASP's values is 0.24 eV downwards. It has no larger supercell. At a charge of +4, +3 and +2 it has taken one Zn's site in r²SCAN, so the atom without a site is the host's.", "r²SCAN": -0.31, "rev-vdW-DF2": 0.01}, {"member": "Cu", "note": "The charge in mid-gap is +2 in r²SCAN, +2 in HSE06, +1 in rev-vdW-DF2.", "r²SCAN": 1.16, "HSE06": 1.12, "rev-vdW-DF2": 1.45}, {"member": "As", "note": "The charge in mid-gap is +3 in r²SCAN, +5 in HSE06, +3 in rev-vdW-DF2. The shift of VASP's values is 0.23 eV downwards. At a charge of +5 it has taken one Zn's site in r²SCAN, so the atom without a site is the host's.", "r²SCAN": 1.46, "HSE06": 1.47, "rev-vdW-DF2": 1.37}, {"member": "Mo", "note": "The shift of VASP's values is 0.36 eV downwards. At a charge of +6, +5, +4 and +3 it has taken one Zn's site in r²SCAN, so the atom without a site is the host's.", "r²SCAN": -1.07, "rev-vdW-DF2": -0.79}, {"member": "Ru", "note": "The shift of VASP's values is 0.29 eV downwards. It has no larger supercell. At a charge of +5, +4, +3 and +2 it has taken one Zn's site in r²SCAN, so the atom without a site is the host's.", "r²SCAN": 0.85, "rev-vdW-DF2": 1.28}, {"member": "Pd", "note": "HSE06's value rests on elemental Pd, and a hybrid is poorly suited to a metal with partly filled d bands. The shift of VASP's values is 0.23 eV downwards. It was also given starting structures that our other runs suggested, which other members may have lacked. At a charge of +4 and +3 it has taken one Zn's site in r²SCAN, so the atom without a site is the host's.", "r²SCAN": 2.31, "HSE06": 2.46, "rev-vdW-DF2": 2.51}, {"member": "Ag", "note": "At a charge of +4 and +3 it has taken one Zn's site in r²SCAN, so the atom without a site is the host's.", "r²SCAN": 2.46, "HSE06": 2.72, "rev-vdW-DF2": 2.7}, {"member": "Au", "note": "At a charge of +5, +4 and +3 it has taken one Zn's site in r²SCAN, so the atom without a site is the host's.", "r²SCAN": 3.02, "rev-vdW-DF2": 3.27}], "agreement": {"margin": 0.1, "all methods": {"on_each_member's_sign": {"agree": 22, "disagree": 0, "too_close_to_tell": 2}, "on_each_pair's_order": {"agree": 260, "disagree": 3, "too_close_to_tell": 13}}, "rev-vdW-DF2 against r²SCAN": {"on_each_member's_sign": {"agree": 22, "disagree": 0, "too_close_to_tell": 2}, "on_each_pair's_order": {"agree": 262, "disagree": 1, "too_close_to_tell": 13}, "mean_difference": 0.224, "mean_absolute_difference_as_percent_of_the_mean_size": 11.5, "mean_absolute_difference_in_changes_between_members_as_percent_of_their_mean_size": 8.3}, "HSE06 against r²SCAN": {"on_each_member's_sign": {"agree": 16, "disagree": 0}, "on_each_pair's_order": {"agree": 116, "disagree": 3, "too_close_to_tell": 1}, "mean_difference": 0.128, "mean_absolute_difference_as_percent_of_the_mean_size": 7.0, "mean_absolute_difference_in_changes_between_members_as_percent_of_their_mean_size": 5.6}}}, {"quantity": "its charge with the Fermi level in mid-gap", "methods_and_checks": ["Each member is one guest atom in a supercell at one k-point, corrected for the cell's size, and usually by a larger cell in r²SCAN, which in narrow gaps has four. With VASP its structures were searched for in PBEsol and relaxed in r²SCAN, with rVV10 where that is named. The hybrids HSE06 and DD-RSH-CAM, in our DFT code, start mainly from those and from each other's, and r²SCAN's levels are set against HSE06's band edges, so the three aren't independent. Spin–orbit coupling is left out. Where an element has several sites, members may be on different ones. A value that isn't settled is left out, and the members' own records have further doubts. On 104 measured levels r²SCAN was 14% of the gap off on average, which passed our mark. It missed on 3d metals on a site and in Ge. On 105 measured levels HSE06 was 13% of the gap off on average, which passed our mark. It missed on 3d metals on a site, on interstitials and in Ge. On 98 measured levels DD-RSH-CAM was 16% of the gap off on average, which passed our mark. It missed on 3d metals on a site, on interstitials, in Ge, on single acceptors, on interstitial hydrogen and on 3d metals. The tests of the method as it's run here weren't blind: the calculation, and our rules for which values count, were refined after results on those cases had been seen, though nothing was fitted to them. In earlier blind tests against measurement, all three passed our mark on hydrogen and missed it on single donors, and r²SCAN passed it on 3d metals and missed it on single acceptors. In the tallies, a charge of 0 or two equal charges count as too close to tell."], "members": [{"member": "H", "r²SCAN": 1.0, "HSE06": 1.0, "DD-RSH-CAM": 1.0}, {"member": "B", "r²SCAN": 3.0, "HSE06": 3.0, "DD-RSH-CAM": 3.0}, {"member": "C", "r²SCAN": 4.0, "HSE06": 4.0, "DD-RSH-CAM": 4.0}, {"member": "N", "r²SCAN": 1.0, "HSE06": 1.0, "DD-RSH-CAM": 2.0}, {"member": "F", "note": "At a charge of +2 and +1 it has taken one O's site in r²SCAN, so the atom without a site is the host's.", "r²SCAN": -1.0, "HSE06": 1.0, "DD-RSH-CAM": 1.0}, {"member": "Na", "r²SCAN": 1.0, "HSE06": 1.0, "DD-RSH-CAM": 1.0}, {"member": "Mg", "note": "It was also given starting structures that our other runs suggested, which other members may have lacked. At a charge of +2 it has taken one Zn's site in r²SCAN, so the atom without a site is the host's.", "r²SCAN": 2.0, "HSE06": 2.0, "DD-RSH-CAM": 2.0}, {"member": "Al", "note": "At a charge of +3 it has taken one Zn's site in r²SCAN, so the atom without a site is the host's.", "r²SCAN": 3.0, "HSE06": 3.0, "DD-RSH-CAM": 3.0}, {"member": "Si", "note": "At a charge of +4 it has taken one Zn's site in r²SCAN, so the atom without a site is the host's.", "r²SCAN": 4.0, "HSE06": 4.0, "DD-RSH-CAM": 4.0}, {"member": "P", "r²SCAN": 5.0, "DD-RSH-CAM": 5.0}, {"member": "Cl", "r²SCAN": 1.0, "HSE06": 1.0, "DD-RSH-CAM": 1.0}, {"member": "Ar", "note": "At a charge of +3 and +2 it has taken one O's site in r²SCAN, so the atom without a site is the host's. Its charges are probably the host's.", "r²SCAN": 0.0, "HSE06": 2.0, "DD-RSH-CAM": 2.0}, {"member": "K", "r²SCAN": 1.0, "HSE06": 1.0, "DD-RSH-CAM": 1.0}, {"member": "Ti", "note": "At a charge of +4 and +3 it has taken one Zn's site in r²SCAN, so the atom without a site is the host's.", "r²SCAN": 4.0}, {"member": "Mn", "note": "At a charge of +4 and +3 it has taken one Zn's site in r²SCAN, so the atom without a site is the host's.", "r²SCAN": 3.0}, {"member": "Fe", "note": "At a charge of +4 and +3 it has taken one Zn's site in r²SCAN, so the atom without a site is the host's.", "r²SCAN": 3.0}, {"member": "Co", "note": "It has no larger supercell. At a charge of +4, +3 and +2 it has taken one Zn's site in r²SCAN, so the atom without a site is the host's.", "r²SCAN": 3.0}, {"member": "Cu", "r²SCAN": 2.0, "HSE06": 2.0, "DD-RSH-CAM": 2.0}, {"member": "As", "note": "At a charge of +5 it has taken one Zn's site in r²SCAN, so the atom without a site is the host's.", "r²SCAN": 3.0, "HSE06": 5.0, "DD-RSH-CAM": 5.0}, {"member": "Mo", "note": "At a charge of +6, +5, +4 and +3 it has taken one Zn's site in r²SCAN, so the atom without a site is the host's.", "r²SCAN": 5.0}, {"member": "Ru", "note": "It has no larger supercell. At a charge of +5, +4, +3 and +2 it has taken one Zn's site in r²SCAN, so the atom without a site is the host's.", "r²SCAN": 3.0}, {"member": "Pd", "note": "It was also given starting structures that our other runs suggested, which other members may have lacked. At a charge of +4 and +3 it has taken one Zn's site in r²SCAN, so the atom without a site is the host's.", "r²SCAN": 3.0, "HSE06": 3.0, "DD-RSH-CAM": 3.0}, {"member": "Ag", "note": "At a charge of +4 and +3 it has taken one Zn's site in r²SCAN, so the atom without a site is the host's.", "r²SCAN": 1.0, "HSE06": 1.0, "DD-RSH-CAM": 1.0}, {"member": "Au", "note": "At a charge of +5, +4 and +3 it has taken one Zn's site in r²SCAN, so the atom without a site is the host's.", "r²SCAN": 1.0}], "agreement": {"all methods": {"on_each_member's_sign": {"agree": 15, "disagree": 1, "too_close_to_tell": 1}, "on_each_pair's_order": {"agree": 94, "disagree": 8, "too_close_to_tell": 34}}, "DD-RSH-CAM against r²SCAN": {"on_each_member's_sign": {"agree": 15, "disagree": 1, "too_close_to_tell": 1}, "on_each_pair's_order": {"agree": 95, "disagree": 7, "too_close_to_tell": 34}, "mean_difference": 0.412, "mean_absolute_difference_as_percent_of_the_mean_size": 19.4, "mean_absolute_difference_in_changes_between_members_as_percent_of_their_mean_size": 38.2}, "HSE06 against r²SCAN": {"on_each_member's_sign": {"agree": 14, "disagree": 1, "too_close_to_tell": 1}, "on_each_pair's_order": {"agree": 81, "disagree": 8, "too_close_to_tell": 31}, "mean_difference": 0.375, "mean_absolute_difference_as_percent_of_the_mean_size": 19.4, "mean_absolute_difference_in_changes_between_members_as_percent_of_their_mean_size": 40.0}}}, {"quantity": "the distance from the guest to its nearest atom at that charge, in Å", "methods_and_checks": ["It is VASP's, in the first supercell, after a search in PBEsol, and wasn't checked against measurement. Each functional relaxes from the last one's structure, and stops once it's predicted to gain under 8 meV more (16 in r²SCAN, after its first step), so distances may be a few hundredths of an Å off its own minimum, or still the last one's."], "members": [{"member": "H", "r²SCAN": 0.99}, {"member": "B", "r²SCAN": 1.4}, {"member": "C", "r²SCAN": 1.3}, {"member": "N", "r²SCAN": 1.23}, {"member": "F", "note": "At a charge of +2 and +1 it has taken one O's site in r²SCAN, so the atom without a site is the host's.", "r²SCAN": 1.92}, {"member": "Na", "r²SCAN": 2.12}, {"member": "Mg", "note": "It was also given starting structures that our other runs suggested, which other members may have lacked. At a charge of +2 it has taken one Zn's site in r²SCAN, so the atom without a site is the host's."}, {"member": "Al", "note": "At a charge of +3 it has taken one Zn's site in r²SCAN, so the atom without a site is the host's."}, {"member": "Si", "note": "At a charge of +4 it has taken one Zn's site in r²SCAN, so the atom without a site is the host's.", "r²SCAN": 1.79}, {"member": "P", "r²SCAN": 1.53}, {"member": "Cl", "r²SCAN": 1.71}, {"member": "Ar", "note": "At a charge of +3 and +2 it has taken one O's site in r²SCAN, so the atom without a site is the host's. Its charges are probably the host's.", "r²SCAN": 2.31}, {"member": "K", "r²SCAN": 2.22}, {"member": "Ti", "note": "At a charge of +4 and +3 it has taken one Zn's site in r²SCAN, so the atom without a site is the host's."}, {"member": "Mn", "note": "At a charge of +4 and +3 it has taken one Zn's site in r²SCAN, so the atom without a site is the host's.", "r²SCAN": 1.91}, {"member": "Fe", "note": "At a charge of +4 and +3 it has taken one Zn's site in r²SCAN, so the atom without a site is the host's.", "r²SCAN": 1.96}, {"member": "Co", "note": "It has no larger supercell. At a charge of +4, +3 and +2 it has taken one Zn's site in r²SCAN, so the atom without a site is the host's.", "r²SCAN": 1.91}, {"member": "Cu", "r²SCAN": 1.95}, {"member": "As", "note": "At a charge of +5 it has taken one Zn's site in r²SCAN, so the atom without a site is the host's.", "r²SCAN": 1.75}, {"member": "Mo", "note": "At a charge of +6, +5, +4 and +3 it has taken one Zn's site in r²SCAN, so the atom without a site is the host's.", "r²SCAN": 1.91}, {"member": "Ru", "note": "It has no larger supercell. At a charge of +5, +4, +3 and +2 it has taken one Zn's site in r²SCAN, so the atom without a site is the host's."}, {"member": "Pd", "note": "It was also given starting structures that our other runs suggested, which other members may have lacked. At a charge of +4 and +3 it has taken one Zn's site in r²SCAN, so the atom without a site is the host's."}, {"member": "Ag", "note": "At a charge of +4 and +3 it has taken one Zn's site in r²SCAN, so the atom without a site is the host's.", "r²SCAN": 2.1}, {"member": "Au", "note": "At a charge of +5, +4 and +3 it has taken one Zn's site in r²SCAN, so the atom without a site is the host's.", "r²SCAN": 1.94}]}]}